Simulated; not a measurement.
{"formula": "TiAt2Br", "space_group": "Amm2", "property": "Bader charges", "method": {"name": "r²SCAN+rVV10, with Bader's analysis of the density", "program": "our DFT code", "known_error": "In our tests on over 100 crystals, our DFT code's and VASP's mean charges of an element differed by 0.01 e in the median, and by about 0.3 e at most, in perchlorates, where our DFT code's match a calculation with all the electrons."}, "notes": ["Sites are numbered by element in the order of the structure's list, and are given only where an element's atoms differ by 0.05 e or more.", "A Bader charge is not an oxidation state: in a salt it's usually smaller, and in an alloy it also counts how the atoms share the space.", "Our own script averages the atoms' charges, and gives any maximum of the density on a bond between two like atoms of a non-metal or metalloid to those atoms.", "The values leave out spin–orbit coupling.", "The remaining notes are on the crystal's structure and ground state.", "Nearly all the compounds of At from which the hull is built are copies of like elements' compounds, so a missing competing phase is likelier than usual.", "Spin–orbit coupling, left out unless a result names it, is strong in At. In our r²SCAN tests it raised four astatides' formation energies by 0.2 eV per At atom, lowered KAtF₄'s by as much, and narrowed the astatides' gaps by up to 0.9 eV."], "caution": "The crystal's structure or ground state is in some doubt; see the notes after the results.", "values": {"mean_charges_e": {"Ti": 1.5, "At": -0.45, "Br": -0.6}, "charges_of_unlike_sites_e": {"At1": -0.47, "At2": -0.39, "At3": -0.47}, "mean_basin_volumes_Å3": {"Ti": 11.1, "At": 47.3, "Br": 36.6}}, "structure": {"cell": {"a": 6.387, "b": 12.259, "c": 7.268}, "sites": [["Ti", "4c", 0.2828, 0, 0], ["At", "2a", 0, 0, 0.3204], ["At", "2b", 0.5, 0, 0.6623], ["At", "4d", 0, 0.1652, 0.8516], ["Br", "4e", 0.5, 0.149, 0.1496]], "relaxed_in": "r²SCAN+rVV10", "starting_structure": "a guess, made by putting other elements into another crystal's structure, with its cell estimated from like compounds, by learned potentials and a fit to DFT's volumes"}, "ground_state": {"method": "r²SCAN+rVV10", "program": "our DFT code", "energy_above_hull_meV_per_atom": 23, "magnetic_order": "none"}, "notes_on_the_results": {"notes": ["The remaining notes are on the crystal's structure and ground state.", "In r²SCAN+rVV10, a gap as narrow as this crystal's is often half the real one, or less."]}, "run_times": {"this_property": ["Our DFT code, r²SCAN+rVV10 single point with Bader charges (8 atoms, 120 k-points): 64 s on 4 vCPUs (Intel Xeon)."]}}